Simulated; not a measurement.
{"series": "Single impacts of Br at 25 eV on Si(100)-(2×1), with one Br on each dimer atom, along the normal", "what_changes": "the aim", "about": "These values are gathered from the members' own records, and the series may have further members that aren't given here. A pair of members is compared in the methods that have both. The methods disagree on it if two put it in opposite orders, each by more than any stated margin, and it's otherwise too close to tell if one is within that margin. Signs are counted likewise. A percentage is null where the mean size is within the margin. Agreement between methods doesn't show that they're right.", "quantities": [{"quantity": "the share of its energy that the projectile takes away, in %", "methods_and_checks": ["Each value is from one trajectory of a neutral atom into a slab at rest, by Born–Oppenheimer dynamics in VASP in the functional that is named. It hasn't been checked against measurements. The periodic cells are small, which can change what leaves and the damage. Such cells were tested against much larger ones with Ar, on a learned potential. Where either cell lost an atom off its top, both lost as many in about 70%. The counts of broken bonds differed by 28% of their mean. Bonds are judged by distance."], "members": [{"member": "a point 0.1 Å from the highest Si atom", "note": "In r²SCAN: The Br stays, and once relaxed lies 2.3 Å above the host's top, bonded to 1 Si (2.23 Å). Nothing leaves within 516 fs. Once relaxed, atoms of the slab that have moved by over 1 Å: 1 Si and 3 Br (the deepest began 4.0 Å beneath the host's top), of which 1 took a like atom's place. The furthest move is 9.04 Å. Bonds between its remaining atoms that are broken: 3 Si–Br and 1 Si–Si. New ones: 6 Si–Br (2.24 to 2.84 Å).", "r²SCAN": 0.0}, {"member": "point 1 of an evenly scattered sequence", "note": "In r²SCAN: The Br is reflected, and keeps 0.22 eV (0.9% of its energy). Nothing else leaves within 674 fs. No bond is left broken or new. Its own record lists a doubt.", "r²SCAN": 0.9}]}, {"quantity": "the projectile's greatest depth beneath the host's highest atom, in Å", "methods_and_checks": ["Each value is from one trajectory of a neutral atom into a slab at rest, by Born–Oppenheimer dynamics in VASP in the functional that is named. It hasn't been checked against measurements."], "members": [{"member": "a point 0.1 Å from the highest Si atom", "r²SCAN": -1.05}, {"member": "point 1 of an evenly scattered sequence", "note": "Its own record lists a doubt.", "r²SCAN": -0.45}]}, {"quantity": "the greatest kinetic energy of any of the slab's atoms, in eV", "methods_and_checks": ["Each value is from one trajectory of a neutral atom into a slab at rest, by Born–Oppenheimer dynamics in VASP in the functional that is named. It hasn't been checked against measurements."], "members": [{"member": "a point 0.1 Å from the highest Si atom", "r²SCAN": 15.98}, {"member": "point 1 of an evenly scattered sequence", "note": "Its own record lists a doubt.", "r²SCAN": 13.55}]}, {"quantity": "the potential energy at the step with the greatest force on the projectile, in eV", "methods_and_checks": ["Single points in VASP on structures from one r²SCAN trajectory for each member, counted from the slab at rest and the projectile far away. All the methods share those structures, and what an impact leaves is partly chance, so their agreement doesn't make a jump between members a trend. No such energy has been checked against a measurement."], "members": [{"member": "a point 0.1 Å from the highest Si atom", "r²SCAN": 10.21, "r²SCAN+rVV10": 10.05, "PBEsol": 9.35, "RPBE": 10.57, "HSE06": 10.19}, {"member": "point 1 of an evenly scattered sequence", "note": "Its own record lists a doubt.", "r²SCAN": 9.01, "r²SCAN+rVV10": 8.85, "PBEsol": 8.16, "RPBE": 9.38}], "agreement": {"margin": 0.2, "all methods": {"on_each_member's_sign": {"agree": 2, "disagree": 0}, "on_each_pair's_order": {"agree": 1, "disagree": 0}}, "r²SCAN+rVV10 against r²SCAN": {"on_each_member's_sign": {"agree": 2, "disagree": 0}, "on_each_pair's_order": {"agree": 1, "disagree": 0}, "mean_difference": -0.16, "mean_absolute_difference_as_percent_of_the_mean_size": 1.7, "mean_absolute_difference_in_changes_between_members_as_percent_of_their_mean_size": 0.0}, "PBEsol against r²SCAN": {"on_each_member's_sign": {"agree": 2, "disagree": 0}, "on_each_pair's_order": {"agree": 1, "disagree": 0}, "mean_difference": -0.855, "mean_absolute_difference_as_percent_of_the_mean_size": 8.9, "mean_absolute_difference_in_changes_between_members_as_percent_of_their_mean_size": 0.8}, "RPBE against r²SCAN": {"on_each_member's_sign": {"agree": 2, "disagree": 0}, "on_each_pair's_order": {"agree": 1, "disagree": 0}, "mean_difference": 0.365, "mean_absolute_difference_as_percent_of_the_mean_size": 3.8, "mean_absolute_difference_in_changes_between_members_as_percent_of_their_mean_size": 0.8}}}]}